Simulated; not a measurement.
{"step": "the O vacancy + H₂ → 2 H on its cations", "site": "a vacancy of O", "place": "0.7 Å into the monoclinic HfO₂ from interface 1, monoclinic HfO₂(001) under amorphous SiO₂", "stack": "monoclinic HfO₂(001) on amorphous SiO₂", "series": ["the reactions of one O vacancy (at O191, a vacancy of O) in a stack of monoclinic HfO₂(001) on amorphous SiO₂, by the reagent", "the step the O vacancy + H₂ → 2 H on its cations, at the O vacancy of monoclinic HfO₂ in a stack of monoclinic HfO₂(001) on amorphous SiO₂, by its depth at interface 1, monoclinic HfO₂(001) under amorphous SiO₂", "the O vacancy + H₂ → 2 H on its cations, at the vacancy that O191 leaves in a stack of monoclinic HfO₂(001) on amorphous SiO₂, and in stacks of the same bonding, by the share of Zr among Hf and Zr"], "model": "The clean cell has 267 atoms and is 11.5 × 11.6 Å in the plane. It repeats 13 Å of monoclinic HfO₂ and 14 Å of amorphous SiO₂, with no vacuum. The periodic stack has 13 Å of monoclinic HfO₂(001), at its own lattice, and 14 Å of amorphous SiO₂, with two abrupt interfaces and no hydrogen. The glass was melted and quenched between the crystal's faces, with springs to keep the crystal whole, on the learned potential NEP89, and then annealed on the learned potential PET-MAD, while a restraint kept the layers from polarising along the normal. This one was chosen from 8 that r²SCAN relaxed, by their energies, gaps, built-in fields and odd coordinations. r²SCAN aged it by keeping whichever of 377 local disturbances lowered it, and relaxed its atoms and its period. It is one model of many possible local structures.", "method": "Plane-wave PAW DFT, with waves that fade out about a cutoff of 510 eV and end at 561, the one k-point (¼, ¼, ¼) and 0.01 eV of Gaussian smearing. A model of springs sketched routes for this step, with its possible partners and the sides from which they meet. PET-MAD and another learned potential followed those, and proposed 1 route. The meta-GGA r²SCAN took a single point at each one's top, and relaxed the ends of each, with all atoms free in a fixed lattice.", "no_result": "No barrier could be calculated, as no route that was tried had both two stable ends and a converged band.", "each_route_in_r²SCAN": ["Its start relaxed to the end's bonds, or most of the way."], "what_one_route's_ends_relaxed_to_in_r²SCAN": {"start": [{"atom": "H268", "bonds_angstrom": {"Si189": 1.574, "Hf44": 2.314}, "bond_angles_degrees": [140.8]}, {"atom": "H269", "bonds_angstrom": {"Hf44": 1.829, "Hf49": 2.267}, "bond_angles_degrees": [135.9]}, {"atom": "Hf44", "bonds_angstrom": {"H269": 1.829, "O121": 2.042, "O118": 2.129, "O135": 2.134, "O97": 2.18, "O149": 2.273, "O104": 2.31, "H268": 2.314}}, {"atom": "Hf49", "bonds_angstrom": {"O124": 1.988, "O141": 2.03, "O114": 2.036, "O244": 2.147, "O108": 2.161, "H269": 2.267}}], "end": [{"atom": "H268", "bonds_angstrom": {"Hf44": 1.919, "Hf49": 1.964}, "bond_angles_degrees": [151.0]}, {"atom": "H269", "bonds_angstrom": {"Hf49": 1.8}}, {"atom": "Hf44", "bonds_angstrom": {"H268": 1.919, "O121": 2.061, "O118": 2.095, "O97": 2.102, "O135": 2.117, "O104": 2.261, "O149": 2.261}}, {"atom": "Hf49", "bonds_angstrom": {"H269": 1.8, "H268": 1.964, "O124": 2.003, "O114": 2.124, "O141": 2.154, "O244": 2.286, "O108": 2.373}}]}, "run_times": ["r²SCAN relaxation (267 atoms): 128 s on 16 vCPUs (AMD EPYC).", "r²SCAN single point with a search for lower states in the DFT code (267 atoms): 174 s on 32 vCPUs (AMD EPYC).", "sketches of the reaction's routes from a model of springs: 3 s on 2 vCPUs (AMD EPYC).", "searches for saddles and their ends with a learned potential, and not DFT (268 atoms): 28 s on one shared H100.", "search of the reaction's routes with the learned potential PET-MAD (268 atoms): 1,118 s on 16 vCPUs (AMD EPYC).", "r²SCAN single point (268 atoms): 142 s on 16 vCPUs (Intel Xeon).", "r²SCAN relaxation of a reaction's end in the DFT code, 3 runs (268 atoms): 409 to 1,379 s each on 16 vCPUs (Intel Xeon)."]}